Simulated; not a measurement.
{"reaction": "Co(Me-amd)2 + OH → Co(CH3NC(CH2)NCH3)(Me-amd) + H2O", "what": "Abstraction in the gas: OH takes H from C.", "abbreviations": {"Me-amd": "N,N'-dimethylacetamidinate, C4H9N2"}, "about": "One reaction of two uncharged molecules in the gas. The first is a precursor for atomic layer or chemical vapour deposition, a fragment of one or the product of its earlier exchanges, and the other a co-reactant, etchant, by-product or radical that it may meet. Such reactions run where doses overlap, and are only analogues of those on a surface. The reaction was listed by rule, so the same pair may react faster in another way, and its molecules may never have been made. Each is taken as a monomer, though some, such as BH3 and many of Al's, dimerise. Formulas show which atoms are joined, and no multiple bonds.", "method": {"program": "PySCF 2.15.1, in Gaussian basis sets with density fitting. Elements beyond Kr have scalar-relativistic core potentials, and lighter ones no relativity.", "search": "The learned potential OrbMol-v2 searched each molecule's shapes, conformers and spins. It sought the path from random guesses with the bonds half made, and by drawing the free molecules together, and followed each saddle down on both sides. Isomers of one complex are taken to interconvert freely.", "structures": "The lowest few forms of each molecule and the lowest path's saddles were relaxed in ωB97X-D3(BJ), in def2-TZVP with def2-SVP on C and H. So were that path's intermediates, and the reactants' complex and the deepest one where the potential binds them by over 34 kJ/mol, in one whole spin. That functional also gave the harmonic vibrations (by finite differences), the dipoles, the Mayer bond orders and the Hirshfeld charges, whose free atoms are spherical, spin-restricted Hartree–Fock ones.", "energies": "Single points on those structures in def2-TZVPD, with no counterpoise correction. ωB97M-V is the main method, and each molecule has the spin that is lowest in it. Open shells are unrestricted, and so is a singlet saddle, pair's complex or molecule with a partly filled d shell, where ωB97X-D3(BJ) finds that lower. Those states were tested for stability only in that functional, from which the others start. The d⁰ molecules of Cr, Ru and Os were tested too, unless a doubt says otherwise, but are taken as open shells only where all four functionals prefer that by 8 kJ/mol or more, since exact exchange favours it. Other singlet molecules are restricted and untested. r²SCAN has no exact exchange, and usually puts barriers too low. Spin–orbit coupling is left out, but for the levels of free O, OH and halogen atoms, which are from separate first-order PBE0 runs in our DFT code.", "thermal_terms": "Ideal gases at 1 bar, of rigid rotors with unscaled harmonic vibrations, each in one conformer. The entropy of modes under about 100 cm⁻¹ is damped by Grimme's formula. All the methods share these terms.", "rates": "Transition-state theory from the free reactants over each saddle, with Eckart's tunnelling. That is in series with their meeting, as hard spheres 5 Å across, and with the products' parting, by detailed balance with such a meeting (or for a single product, with its falling apart at kT/h). They're forward rates, in the limit of high pressure, with any complex in a steady state. An error of 10 kJ/mol changes one eightfold at 300 °C. The shared entropies' error can be tenfold too, and isn't in the spread."}, "known_errors": ["Against measurements on small molecules, ωB97M-V missed three of our five marks. Its reaction enthalpies are off by 7 kJ/mol on average (8%) in 27 cases with no transition metal, which passed, and by 20 (24%) in 14 with one, which missed. Its 16 rates of abstraction are off threefold on average, which passed. Its 12 other rates are off twentyfold, and their changes between like cases by 106%, which missed. The worst are its only two of transition metals: Ti(NMe2)4 with NH3 is ten million times too slow, for no known reason, and Fe(CO)4 with H2, which changes spin, 20,000 times too fast. Its 20 activation energies are off by 7 kJ/mol (42%), which missed. In that order CCSD(T), which lacks that Ti case, is off by 6%, 16%, elevenfold, eightfold and 21%. Four more cases have no calculated rate. Nearly all the rates are of silanes and germanes, and none is of Mo, W, Ru, Rh or Ir, nor of an exchange between centres, a silylation, an addition to an oxo or a transfer of O.", "In 47 random cases with a rate, most of them small, a separate search from other random starts gave one over ten times higher in 1 (2%), by 300,000 times, and over ten times lower in 2.", "DFT refines only the potential's lowest saddle for a stage, unless that fails. "], "molecules": {"Co(Me-amd)2": {"spin": "quartet", "other_spins_over_it_kJ_mol": {"doublet": {"ωB97M-V": 30.2, "PW6B95-D3(BJ)": 22.3, "PBE0-D3(BJ)": 30.6, "r²SCAN-D4": 2.8}}, "reacting_bonds": ["C–H 1.10 Å, order 0.94"], "charges_e": ["Co +0.37", "C -0.11"], "dipole_D": 0.03, "symmetry_number": 4}, "OH": {"spin": "doublet", "dipole_D": 1.75, "symmetry_number": 1}, "Co(CH3NC(CH2)NCH3)(Me-amd)": {"spin": "quintet", "other_spins_over_it_kJ_mol": {"triplet": {"ωB97M-V": 4.9, "PW6B95-D3(BJ)": -14.2, "PBE0-D3(BJ)": -10.9, "r²SCAN-D4": -70.4}, "singlet, as one determinant that mixes spins (⟨S²⟩ is 1.03 in ωB97M-V), so the pure spin's gap can be twice this": {"ωB97M-V": 23.2, "PW6B95-D3(BJ)": 11.4, "PBE0-D3(BJ)": 19.6, "r²SCAN-D4": -24.2}}, "charges_e": ["Co +0.37"], "dipole_D": 0.01, "symmetry_number": 2}, "H2O": {"spin": "singlet", "reacting_bonds": ["O–H 0.96 Å, order 1.00"], "dipole_D": 2.05, "symmetry_number": 2}}, "reaction_enthalpy_at_298_K_kJ_mol": {"ωB97M-V": -80.1, "PW6B95-D3(BJ)": -82.3, "PBE0-D3(BJ)": -83.4, "r²SCAN-D4": -91.7, "range": "11.6 kJ/mol, 14% of their mean size", "signs": "agree"}, "of_which_zero_point_kJ_mol": -2.7, "reaction_entropy_at_298_K_J_mol_K": 8.6, "ωB97M-V_reaction_free_energy_at_1_bar_kJ_mol": {"100 °C": -83.5, "200 °C": -84.9, "300 °C": -86.3, "400 °C": -87.8}, "paths": [{"whole_spin": "quintet", "tries": 224, "path": "The lowest found. A lower one may exist.", "stages": [{"saddle_between": "the reactants' complex and the products' complex, by descents on the potential, whose saddle is like this one", "imaginary_mode_cm-1": "1015i", "enthalpy_over_the_free_reactants_at_298_K_kJ_mol": {"ωB97M-V": -38.3, "PW6B95-D3(BJ)": -42.5, "PBE0-D3(BJ)": -54.9, "r²SCAN-D4": -70.7, "range": "32.4 kJ/mol, 63% of their mean size", "signs": "agree"}, "of_which_zero_point_kJ_mol": -4.0, "entropy_at_298_K_J_mol_K": -143.2, "parting": ["C–H 1.48 Å, order 0.44"], "forming": ["O–H 1.17 Å, order 0.53"], "other_bonds_between_the_two": ["Co–O 2.01 Å, order 0.48"], "charge_on_the_first_reactants_atoms_e": 0.13, "spin_on_them": 3.91, "structure_Å": "Co 0.00 0.00 0.00; C 1.15 -2.60 -1.73; H 1.69 -2.96 -0.84; H 0.51 -3.43 -2.07; H 1.91 -2.43 -2.52; N 0.41 -1.41 -1.40; C -0.34 -0.77 -2.30; C -0.50 -1.27 -3.71; H 0.48 -1.30 -4.21; H -1.18 -0.64 -4.30; H -0.89 -2.30 -3.70; N -0.91 0.32 -1.81; C -1.78 1.17 -2.59; H -2.08 2.03 -1.96; H -1.29 1.59 -3.49; H -2.71 0.67 -2.91; C 0.93 2.84 0.00; H 0.08 3.48 0.28; H 1.85 3.42 0.17; H 0.85 2.61 -1.07; N 0.94 1.58 0.75; C 1.19 1.62 2.05; C 1.28 0.41 2.83; H 0.00 -0.20 2.41; H 1.47 0.54 3.90; H 1.96 -0.33 2.38; N 1.39 2.83 2.66; C 0.77 3.08 3.93; H 1.54 3.09 4.72; H -0.02 2.35 4.21; H 0.34 4.09 3.91; O -0.86 -0.59 1.72; H -0.95 -1.54 1.86"}], "lowest_complexes_found": [{"what": "the reactants' complex", "enthalpy_over_the_free_reactants_at_298_K_kJ_mol": {"ωB97M-V": -151.6, "PW6B95-D3(BJ)": -165.2, "PBE0-D3(BJ)": -172.8, "r²SCAN-D4": -221.8, "range": "70.2 kJ/mol, 39% of their mean size", "signs": "agree"}, "entropy_at_298_K_J_mol_K": -128.8, "parting": ["C–H 1.10 Å, order 0.94"], "forming": ["O–H 5.47 Å, order 0.00"], "other_bonds_between_the_two": ["Co–O 1.79 Å, order 1.10"], "charge_on_the_first_reactants_atoms_e": 0.23, "spin_on_them": 3.67}]}], "rates": {"°C": [100, 200, 300, 400], "log10_rate_constant_cm3_per_molecule_and_s": {"ωB97M-V": [-9.3, -9.7, -10.2, -10.5], "PW6B95-D3(BJ)": [-9.3, -9.4, -9.8, -10.2], "PBE0-D3(BJ)": [-9.3, -9.2, -9.3, -9.5], "r²SCAN-D4": [-9.3, -9.2, -9.2, -9.2], "range": [0.0, 0.5, 1.0, 1.3]}, "ωB97M-V_log10_chance_per_collision": [-0.1, -0.5, -1.0, -1.4], "ωB97M-V_limited_at_300_°C_by": "a saddle", "ωB97M-V_tunnelling_factor_at_the_highest_saddle": [1.0, 1.0, 1.0, 1.0]}, "doubts": ["Some of these results are doubtful; see the notes after them."], "notes_on_the_results": {"doubts": ["Co(CH3NC(CH2)NCH3)(Me-amd) is lower as a triplet in PW6B95-D3(BJ) (14 kJ/mol) and PBE0-D3(BJ) (11 kJ/mol) and r²SCAN-D4 (70 kJ/mol), but every method's values are for the quintet.", "Co(CH3NC(CH2)NCH3)(Me-amd) is lower as a singlet in r²SCAN-D4 (24 kJ/mol), but every method's values are for the quintet.", "Its highest saddle lies below the free reactants in electronic energy, where transition-state theory overstates the rate. No barrier was sought on the way into the complex before it."]}, "run_times": ["search over shapes, conformers and spins, with the learned potential OrbMol-v2, 2 runs (30 to 31 atoms): 216 to 229 s each on 16 vCPUs (AMD EPYC, Intel Xeon).", "ωB97X-D3(BJ) relaxations and vibrations, and single points in four functionals, in PySCF, 2 runs (30 to 31 atoms): 16,410 to 22,110 s each on 16 vCPUs (AMD EPYC).", "search over shapes, conformers and spins, with the learned potential OrbMol-v2, 2 runs (2 to 3 atoms): 9 to 13 s each on 4 vCPUs (Intel Xeon).", "ωB97X-D3(BJ) relaxations and vibrations, and single points in four functionals, in PySCF, 2 runs (2 to 3 atoms): 7 to 18 s each on 4 vCPUs (AMD EPYC).", "search for a reaction's path, with the learned potential OrbMol-v2, 2 runs (33 atoms): 1,919 to 2,761 s each on 16 vCPUs (AMD EPYC).", "ωB97X-D3(BJ) saddle search and vibrations, and single points in four functionals, in PySCF (33 atoms): 19,491 s on 16 vCPUs (AMD EPYC).", "ωB97X-D3(BJ) relaxation of a complex, its vibrations, and single points in four functionals, in PySCF (33 atoms): 14,089 s on 16 vCPUs (AMD EPYC)."]}